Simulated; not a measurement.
{"material": "amorphous Ge₁₆Sb₁₃Te₃₆.₉Se₃₄.₁", "family": "chalcogenide glasses", "design": {"Ge": 16, "As": 0, "Sb": 13, "Si": 0, "Ga": 0, "chalcogens": {"Te": 52, "Se": 48}}, "nominal_atomic_percent": {"Ge": 16, "Sb": 13, "Te": 36.92, "Se": 34.08}, "method": "One small cell of this glass, which a learned potential quenched from the melt. r²SCAN-D3 in the DFT code relaxed the atoms without spin, in a cell whose volume the potential had set, and HSE06 was run on the result. A gap lies between a cell's highest filled and lowest empty levels at Γ. The gap without tail states leaves about four orbitals per hundred atoms out of each band. The formation energy is from the elements' crystals, with no correction. The quench is many orders of magnitude faster than any real melt's, and the glass has no hydrogen or pores, so a deposited film may be denser or lighter. This composition may crystallise or unmix when it is really melted. In tests r²SCAN-D3 lowered the potential's resting cells by 20 to 75 meV/atom, so the potential's structures are approximate.", "check_against_measurements": "None of these values has been checked against measurements.", "atoms_in_the_cell": {"Ge": 13, "Sb": 10, "Se": 27, "Te": 29}, "shows_crystalline_order": false, "formation_energy_ev_per_atom": -0.071, "r2scan_gap_ev": 0.884, "r2scan_gap_without_tail_states_ev": 1.289, "hse06_gap_ev": 1.248, "hse06_gap_without_tail_states_ev": 1.714, "relaxation": {"converged": true, "steps": 23, "energy_change_ev": -1.827, "largest_force_left_ev_per_angstrom": 0.06}, "structure_from_the_learned_potential": {"cubic_cell_side_angstrom": 13.866, "positions_angstrom": {"Ge": [[10.592, 0.164, 4.421], [6.95, 9.667, 0.772], [0.507, 6.141, 5.169], [13.826, 9.283, 12.695], [10.437, 3.21, 2.989], [8.207, 11.919, 6.013], [9.858, 3.269, 13.034], [4.121, 0.5, 10.129], [6.1, 2.945, 12.283], [2.05, 6.811, 11.375], [11.268, 3.357, 5.365], [13.423, 2.902, 6.581], [7.87, 4.3, 6.402]], "Sb": [[12.376, 0.484, 0.898], [11.419, 9.761, 1.358], [6.952, 13.11, 0.376], [11.46, 8.056, 4.523], [5.265, 10.352, 3.959], [2.908, 0.72, 4.004], [2.493, 3.42, 13.058], [10.681, 3.667, 9.159], [6.938, 1.898, 7.862], [7.682, 10.738, 11.39]], "Se": [[9.771, 8.174, 2.54], [1.441, 3.982, 5.604], [13.104, 9.668, 3.32], [7.054, 9.867, 5.783], [8.817, 12.253, 8.275], [4.446, 13.041, 5.506], [7.947, 11.392, 2.102], [10.153, 1.454, 6.381], [4.772, 0.924, 12.41], [0.754, 4.883, 11.779], [6.089, 13.538, 9.141], [12.455, 7.78, 0.005], [8.854, 12.78, 12.52], [10.259, 11.715, 4.771], [7.263, 3.781, 4.118], [7.759, 2.542, 0.117], [10.13, 5.23, 6.431], [13.252, 3.931, 8.702], [1.866, 9.818, 0.131], [9.342, 5.543, 12.495], [8.828, 4.981, 2.85], [12.623, 5.906, 3.571], [8.473, 8.841, 13.033], [9.298, 1.072, 2.639], [0.6, 8.48, 10.569], [4.715, 4.81, 12.874], [12.58, 11.244, 12.101]], "Te": [[4.134, 4.382, 2.852], [2.512, 7.324, 3.955], [2.391, 12.426, 10.049], [13.063, 0.537, 3.646], [0.217, 0.344, 6.877], [13.482, 7.401, 7.337], [3.177, 7.621, 13.578], [7.226, 3.712, 10.053], [5.276, 8.524, 9.84], [1.604, 4.303, 1.76], [2.38, 12.512, 2.143], [1.221, 0.156, 0.12], [7.588, 7.467, 8.787], [11.306, 11.133, 8.084], [3.107, 2.787, 9.319], [4.424, 2.836, 6.925], [3.081, 9.381, 5.635], [6.802, 0.071, 5.026], [5.269, 11.042, 13.083], [5.861, 7.998, 2.39], [4.854, 1.771, 2.233], [10.85, 1.704, 11.216], [11.046, 6.011, 10.701], [11.007, 9.928, 10.533], [0.128, 10.084, 7.06], [6.397, 6.452, 6.557], [0.179, 0.108, 9.644], [3.622, 6.365, 9.35], [12.023, 3.423, 0.82]]}}, "structure_relaxed_by_dft": {"cubic_cell_side_angstrom": 13.866, "positions_angstrom": {"Ge": [[10.602, 13.77, 4.619], [6.926, 9.658, 0.647], [0.455, 6.108, 5.035], [13.75, 9.423, 12.485], [10.287, 3.09, 3.319], [7.841, 12.078, 6.142], [9.947, 3.193, 13.015], [3.962, 0.641, 10.261], [6.182, 2.918, 12.245], [2.186, 7.075, 11.266], [11.343, 3.032, 5.573], [13.605, 2.828, 6.558], [8.081, 4.521, 7.074]], "Sb": [[12.03, 0.295, 0.996], [11.146, 9.685, 1.078], [7.012, 13.145, 0.342], [11.295, 8.038, 4.331], [5.093, 10.205, 3.866], [2.998, 1.028, 3.76], [2.578, 3.47, 12.783], [10.829, 3.537, 9.149], [6.951, 1.614, 7.978], [8.069, 10.893, 11.235]], "Se": [[9.733, 7.887, 2.258], [1.472, 3.977, 5.437], [12.759, 9.794, 3.156], [6.526, 10.124, 6.034], [8.604, 12.396, 8.314], [4.181, 13.075, 5.316], [7.917, 11.304, 2.027], [10.331, 1.121, 6.638], [4.76, 0.988, 12.553], [0.87, 5.191, 11.796], [5.757, 13.48, 9.168], [12.426, 7.837, 13.575], [8.95, 13.0, 12.487], [9.875, 11.544, 4.878], [7.22, 4.04, 4.816], [7.855, 2.598, 0.147], [10.462, 5.009, 6.586], [13.441, 3.756, 8.711], [1.82, 10.162, 13.634], [9.458, 5.443, 12.475], [8.747, 4.905, 3.253], [12.526, 5.846, 3.523], [8.543, 8.865, 12.959], [9.144, 0.987, 3.034], [0.658, 8.679, 10.388], [4.806, 4.754, 13.037], [12.441, 11.387, 12.001]], "Te": [[4.037, 4.571, 2.923], [2.22, 7.305, 3.5], [2.233, 12.536, 10.307], [12.998, 13.82, 3.641], [0.463, 0.289, 6.687], [13.758, 7.182, 7.353], [3.184, 7.992, 13.513], [7.279, 3.633, 9.994], [5.167, 8.945, 9.553], [1.752, 3.741, 1.694], [2.33, 12.74, 2.045], [0.806, 13.835, 0.023], [7.693, 7.795, 9.537], [11.114, 10.817, 7.721], [3.211, 2.972, 9.364], [4.587, 2.827, 6.976], [3.516, 8.579, 5.575], [6.544, 0.135, 4.836], [5.379, 11.15, 12.994], [5.835, 7.937, 2.219], [5.242, 2.03, 2.434], [11.492, 1.827, 11.496], [11.07, 5.967, 10.585], [10.909, 9.98, 10.423], [13.698, 9.912, 6.916], [7.644, 7.092, 6.89], [13.842, 13.703, 9.38], [3.73, 6.663, 9.216], [11.802, 3.198, 1.137]]}}, "run_times": ["a learned potential's quench at 0.5 K/ps in LAMMPS, 4 melts to a run, 4 runs (399 to 401 atoms): 4,295 to 4,703 s each on 4 vCPUs (Intel Xeon).", "a learned potential's quench of 6 small cells in LAMMPS (79 atoms): 148 s on 4 vCPUs (Intel Xeon).", "r²SCAN-D3 relaxation, 6 runs (76 to 80 atoms): 156 to 1,074 s each on 16 vCPUs (AMD EPYC, Intel Xeon).", "r²SCAN-D3 single point, 6 runs (76 to 80 atoms): 9 to 29 s each on 16 vCPUs (AMD EPYC, Intel Xeon).", "HSE06 single point, 6 runs (76 to 80 atoms): 31 to 71 s each on 16 vCPUs (AMD EPYC, Intel Xeon)."]}